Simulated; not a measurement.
{"formula": "Sn2TeAt2", "space_group": "R-3m", "property": "band gap", "method": {"name": "HSE06, without phonons or spin–orbit coupling, but for the values that name the coupling", "program": "dft", "known_error": "We have no test against measurement on compounds of Po or At, and in our tests on 56 of Tl, Pb or Bi, HSE06 without spin–orbit coupling missed the measured gap by 0.5 eV on average, and was usually too wide."}, "notes": ["The change that spin–orbit coupling makes to the gap is from HSE06 made self-consistent with it.", "The gap with the coupling is the one to compare with measurement.", "In our tests on 16 gaps under 4 eV, HSE06 with the coupling was 0.2 eV narrower than measured on average, and it can be 1 eV narrower in an ionic crystal.", "The remaining notes are on the crystal's structure and ground state.", "Nearly all the compounds of At from which the hull is built are copies of like elements' compounds, so a missing competing phase is likelier than usual.", "Spin–orbit coupling, left out unless a result names it, is strong in At. In our r²SCAN tests it raised four astatides' formation energies by 0.2 eV per At atom, lowered KAtF₄'s by as much, and narrowed the astatides' gaps by up to 0.9 eV.", "The ground state's two gaps alone don't show whether spin–orbit coupling has inverted the bands."], "caution": "Some of these results are doubtful; see the notes after them.", "values": {"band_gap_eV": 0.87, "gap_type": "direct", "valence_top_at": "Γ", "conduction_bottom_at": "Γ", "least_direct_gap_eV": 0.87, "band_gap_with_spin_orbit_eV": 0.49, "least_direct_gap_with_spin_orbit_eV": 0.49}, "structure": {"cell": {"a": 4.508, "c": 32.584}, "sites": [["Sn", "6c", 0, 0, 0.3891], ["Te", "3a", 0, 0, 0], ["At", "6c", 0, 0, 0.2172]], "relaxed_in": "r²SCAN+rVV10", "starting_structure": "a guess, made by putting other elements into another crystal's structure, with its cell estimated from like compounds, by learned potentials and a fit to DFT's volumes"}, "ground_state": {"method": "r²SCAN+rVV10", "program": "dft", "energy_above_hull_meV_per_atom": 8, "band_gap_eV": 0.68, "band_gap_with_spin_orbit_eV": 0.35, "magnetic_order": "none"}, "notes_on_the_results": {"notes": ["In so narrow a gap the coupling may have inverted the bands, which this calculation doesn't check."]}, "run_times": {"this_property": ["HSE06 single point with band energies (5 atoms, 100 k-points, bands at 4 k-points): 44 s on 16 vCPUs (Intel Xeon).", "HSE06+SOC single point (5 atoms, 100 k-points): 7.0 min on 16 vCPUs (Intel Xeon).", "Together these used 2.0 vCPU-hours."]}}